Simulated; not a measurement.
{"formula": "Mg4Pt15Sn", "space_group": "P4/mmm", "property": "plasma frequency and Fermi velocity", "method": {"name": "r²SCAN", "program": "The DFT code and BoltzTraP2 26.3.1", "known_error": "In our tests on 28 metals, its plasma frequencies missed the measured ones by 13% in the median and were mostly too high, most of all in the magnets Fe and FeSn, at 1.7 and 2.6 times the measured."}, "notes": ["BoltzTraP2 interpolated the bands from 1197 irreducible k-points. The sums over the Fermi surface are at 300 K, without spin–orbit coupling. The plasma frequency is Drude's, unscreened. All electrons are taken to have one mean free path λ, which isn't calculated. Correlations that make electrons heavier are left out."], "structure": {"cell": {"a": 3.945, "c": 19.762}, "sites": [["Mg", "2g", 0, 0, 0.2037], ["Mg", "2g", 0, 0, 0.4009], ["Pt", "1c", 0.5, 0.5, 0], ["Pt", "2e", 0, 0.5, 0.5], ["Pt", "2h", 0.5, 0.5, 0.2032], ["Pt", "2h", 0.5, 0.5, 0.401], ["Pt", "4i", 0, 0.5, 0.1047], ["Pt", "4i", 0, 0.5, 0.3022], ["Sn", "1a", 0, 0, 0]], "relaxed_in": "r²SCAN", "starting_structure": "a guess, made by putting other elements into another crystal's structure, and relaxing or resizing it with learned potentials"}, "values": {"plasma_frequency_eV": 4.35, "rms_fermi_velocity_1e5_m_per_s": 3.68, "resistivity_times_mean_free_path_1e-16_ohm_m2": 10.7, "lowest_plasma_frequency_eV": 3.21, "highest_plasma_frequency_eV": 4.82, "resistivity_times_mean_free_path_along_best_axis_1e-16_ohm_m2": 8.77, "resistivity_times_mean_free_path_along_worst_axis_1e-16_ohm_m2": 18.8}, "ground_state": {"method": "r²SCAN", "program": "dft", "energy_above_hull_meV_per_atom": 2, "magnetic_order": "none"}, "notes_on_the_results": {"notes": ["The plasma frequency is 4.82 eV in the ab plane and 3.21 along c, with a root mean square of 4.35. On their own k-mesh, these sums have 0.82 states per eV and atom at the Fermi level.", "The resistivity times λ is 8.77 × 10⁻¹⁶ Ω m² in the ab plane and 18.8 along c, with a harmonic mean of 10.7."]}, "run_times": {"this_property": ["r²SCAN single point with band energies, 11 runs (20 atoms, 144 k-points): from 22 s (bands at 44 k-points) to 2.3 min (bands at 399 k-points) on 16 vCPUs, summing to 13 min.", "BoltzTraP2, band interpolation and Boltzmann transport, 5 runs (20 atoms, 15 bands): from 4 s (44 irreducible k-points) to 17 s (1,197 irreducible k-points) on 4 vCPUs (Intel Xeon), summing to 36 s.", "Together these used 3.6 vCPU-hours."]}}